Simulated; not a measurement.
{"material": "P-4m2 InGaAs₂(100) [zincblende (110)] on I-42m Cu₂CdSiTe₄(001)", "family": "junctions of semiconductors and insulators", "design": {"substrate": "Cu2CdSiTe4", "film": "InGaAs2", "fit": 1}, "method": "One abrupt interface between two stoichiometric slabs in vacuum, at 0 K, with the film strained to the substrate. Indices are on the axes of each space group's standard setting. Each crystal was relaxed beforehand in r²SCAN+rVV10 in VASP. The learned potential PET-MAD ranked its faces and endings, and with D3 chose the arrangement, and but for magnetic metals and some other magnets set the film's thinning and inner displacements and each slab's far face, which DFT holds as they are. r²SCAN+rVV10 in our DFT code (PAW, 480 eV, dipole correction) relaxed up to 6 Å on each side of the interface, and the same atoms of each slab alone, for up to three pairs of endings. The values are those of the pair with the highest work of separation less the cost of its two cuts, which is the potential's less what the bare slabs gain in DFT. Band edges are those of the unstrained bulk crystals in HSE06, plus any spin–orbit shift from r²SCAN in VASP, lined up by the atoms' potentials in each slab's middle, and followed to the interface along any field there.", "check_against_measurements": {"summary": "The valence offsets were compared with published measurements on 103 pairs, whatever face was measured, and the conduction offsets on 40, many of them derived from measured gaps. They were 0.91 and 0.93 eV off (root mean square). Half of the valence offsets were within 0.38 eV, but 19 missed by over 1 eV, and the worst by 3.9 eV. Sorted afterwards, those with a face that is said to be made neutral by a partly filled plane, or with a warning of a field, did no better than predicting no change, and those with a gap of over 6 eV were about 1.2 eV off. The work and the dipole are unchecked. About a fifth of the library was added after this comparison: most of its magnets, ordered alloys and semimetals, every crystal of over 24 atoms, and those with Pr, Nd or a noble gas.", "properties": {"valence offset": {"bar": "missed, with a mean error in a change of 0.92 eV, against a bar of 0.35 and 1.76 for predicting no change", "least_change_taken_as_resolved": "0.95 eV"}, "conduction offset": {"bar": "missed, with a mean error in a change of 0.70 eV, against a bar of 0.35 and 1.42 for predicting no change", "least_change_taken_as_resolved": "0.95 eV"}}}, "warnings": ["Under this face, InGaAs₂'s ordered cell has planes with unlike shares of In and Ga, where a random alloy's are alike. So its bare levels and the values belong to this ordering and ending, and needn't be the alloy's.", "InGaAs₂ is a small ordered cell, which stands for a crystal whose mixed atoms are usually disordered. Its gap and band edges may differ from a random one's by a few tenths of an eV.", "Nothing tests how far the two crystals would react in time, or whether this interface could be grown. Other faces, endings or oxygen contents can give very different values."], "caution": "Some of these results are doubtful; see the notes after them.", "substrate": {"formula": "Cu2CdSiTe4", "space_group": "I-42m", "lattice_lengths_A": [6.119, 6.119, 11.788], "face": "(001)", "cells_in_the_ending": 1, "outer_planes_before_relaxing": "Cu, Te₂ at 1.4 Å, CdSi at 2.9 Å (the cut goes through a plane of Cu₂, and leaves it partly filled, with Cu)", "on_the_relaxed_bare_face": "each element's outermost atom lies at a depth of 0.0 Å for Cu, 0.0 Å for Te, 1.6 Å for Cd and 1.7 Å for Si", "hse06_gap_eV": 1.14, "r2scan_rvv10_gap_without_spin_orbit_coupling_eV": 0.75, "spin_orbit_coupling_included": true, "bare_ionisation_energy_eV": 4.85, "bare_electron_affinity_eV": 3.71}, "film": {"formula": "InGaAs2", "space_group": "P-4m2", "lattice_lengths_A": [4.129, 4.129, 5.929], "face": "(100)", "cells_in_the_ending": 1, "outer_planes_before_relaxing": "InAs, GaAs at 2.1 Å", "on_the_relaxed_bare_face": "each element's outermost atom lies at a depth of 0.0 Å for As, 0.7 Å for In and 2.2 Å for Ga", "note": "The lattice lengths are the unstrained crystal's, and the bare levels the strained film's.", "hse06_gap_eV": 0.56, "r2scan_rvv10_gap_without_spin_orbit_coupling_eV": 0.33, "spin_orbit_coupling_included": true, "bare_ionisation_energy_eV": 4.99, "bare_electron_affinity_eV": 4.44}, "fit": "3 cells of InGaAs₂(100) on 2 of Cu₂CdSiTe₄(001), with [001] along [100], in 74.9 Å² and 136 atoms; the film is strained by +3.2% and −1.2% in the plane and −0.9% along its normal", "values": {"valence_offset_eV": -0.18, "conduction_offset_eV": -0.76, "work_of_separation_J_per_m2": 0.49, "shortest_distance_across_A": 2.33, "interface_dipole_eV": -0.04, "alignment": "staggered (type II), with the lower conduction edge in InGaAs₂ and the higher valence edge in Cu₂CdSiTe₄"}, "standard_errors": {"valence_offset_eV": 0.2, "conduction_offset_eV": 0.2, "interface_dipole_eV": 0.2}, "definitions": {"valence_offset_eV": "The film's valence edge less the substrate's.", "conduction_offset_eV": "The film's conduction edge less the substrate's.", "work_of_separation_J_per_m2": "The energy to part the interface into two relaxed slabs, with the film still strained.", "shortest_distance_across_A": "The shortest distance between an atom of the substrate and one of the film.", "interface_dipole_eV": "How far joining raises the film's levels against the substrate's, from where a common vacuum level puts them.", "standard_errors": "Rough allowances for tied endings, a field in a slab, charge in r²SCAN's bands or a semimetal's gap on the k-mesh. They aren't statistical, and leave out the method's own error."}, "search": ["the learned potential PET-MAD, with D3's dispersion, relaxed 32 placings of 2 pairs of endings, and has a work of separation of 0.47 J/m² for this one", "Cu₂CdSiTe₄ ends, before relaxing and in one cell of its face, in Cu, Te₂ at 1.4 Å, CdSi at 2.9 Å (the cut goes through a plane of Cu₂, and leaves it partly filled, with Cu)", "InGaAs₂ ends, before relaxing and in one cell of its face, in InAs, GaAs at 2.1 Å", "InGaAs₂'s indices are on its ordered cell's axes, and its (100) is the (110) face of its parent zincblende"], "other_endings": ["in the same DFT with InGaAs₂ ending in GaAs, InAs at 2.1 Å, which ranks 0.10 J/m² behind: valence offset −0.68 eV, conduction offset −1.26 eV, dipole −0.32 eV and work of separation 0.40 J/m², with a bare ionisation energy of 5.21 eV for InGaAs₂ and As–Cu nearest across (its joined cell's furthest atom, of Cu, moved 0.75 Å; less sure, for charge in r²SCAN's own bands and a rearranged bare slab)"], "bonding": "shortest distance across 2.33 Å (As–Cu, the film's atom first); contacts within 1.17 times their covalent radii and 0.7 Å of both atoms' shortest: As–Cu 2.7 per nm² at 2.33–2.38 Å", "structure": {"cell_A": [[6.119, 0.0, 0.0], [0.0, 12.239, 0.0], [0.0, 0.0, 60.48]], "symbols": "Cu Te Te Cd Si Te Te Cu Cu Te Te Cd Si Te Te Cu Cu Te Te Cd Si Te Te Cu Cu Te Te Cd Si Te Te Cu Cu Te Te Cd Si Te Te Cu Cu Te Te Cd Si Te Te Cu Cu Te Te Cd Si Te Te Cu Cu Te Te Cd Si Te Te Cu Ga As In As Ga As In As Ga As In As Ga As In As Ga As In As Ga As In As Ga As In As Ga As In As Ga As In As Ga As In As Ga As In As Ga As In As Ga As In As Ga As In As Ga As In As Ga As In As Ga As In As Ga As In As", "substrate_atoms": 64, "positions_from_the_learned_potential_A": [[3.05, 6.15, 6.97], [1.2, 4.6, 6.98], [4.94, 1.54, 6.98], [3.05, 3.06, 8.52], [6.12, 6.12, 8.61], [4.69, 4.71, 10.18], [1.42, 1.41, 10.19], [6.12, 3.06, 11.53], [3.06, 6.12, 11.53], [4.46, 1.65, 12.89], [1.65, 4.46, 12.89], [6.12, 6.12, 14.48], [3.06, 3.06, 14.48], [1.65, 1.65, 16.07], [4.46, 4.46, 16.07], [3.06, 6.12, 17.43], [6.12, 3.06, 17.43], [1.4, 4.71, 18.78], [4.71, 1.4, 18.78], [3.06, 3.06, 20.37], [6.12, 6.12, 20.37], [4.71, 4.71, 21.97], [1.4, 1.4, 21.97], [6.12, 3.06, 23.32], [3.06, 6.12, 23.32], [4.5, 1.65, 24.67], [1.61, 4.49, 24.72], [6.03, 12.12, 26.32], [3.06, 3.03, 26.24], [1.78, 1.46, 27.76], [4.23, 4.46, 28.01], [6.01, 2.86, 28.64], [3.05, 0.03, 6.97], [1.2, 10.72, 6.98], [4.94, 7.66, 6.98], [3.05, 9.17, 8.52], [6.12, 0.0, 8.61], [4.69, 10.83, 10.18], [1.42, 7.52, 10.19], [6.12, 9.18, 11.53], [3.06, 12.24, 11.53], [4.46, 7.77, 12.89], [1.65, 10.58, 12.89], [6.12, 12.24, 14.48], [3.06, 9.18, 14.48], [1.65, 7.77, 16.07], [4.46, 10.58, 16.07], [3.06, 12.24, 17.43], [6.12, 9.18, 17.43], [1.4, 10.83, 18.78], [4.71, 7.52, 18.78], [3.06, 9.18, 20.37], [6.12, 12.24, 20.37], [4.71, 10.83, 21.97], [1.4, 7.52, 21.97], [6.12, 9.18, 23.32], [3.06, 12.24, 23.32], [4.52, 7.74, 24.69], [1.63, 10.59, 24.63], [6.04, 6.06, 26.45], [3.07, 9.19, 26.17], [1.81, 7.73, 27.8], [4.2, 10.65, 27.88], [0.17, 9.49, 28.53], [4.98, 10.5, 52.74], [3.85, 8.46, 53.51], [2.34, 8.47, 51.32], [0.68, 10.51, 51.13], [5.35, 10.51, 49.1], [3.93, 8.47, 49.17], [2.31, 8.46, 47.09], [0.66, 10.51, 47.09], [5.37, 10.53, 45.05], [3.96, 8.49, 45.05], [2.31, 8.46, 43.0], [0.66, 10.51, 43.0], [5.37, 10.53, 40.96], [3.96, 8.49, 40.96], [2.31, 8.46, 38.91], [0.66, 10.51, 38.91], [5.37, 10.53, 36.87], [3.96, 8.49, 36.87], [2.36, 8.5, 34.79], [0.65, 10.51, 34.8], [5.42, 10.53, 32.7], [4.03, 8.47, 32.71], [2.03, 8.4, 31.04], [0.66, 10.54, 30.63], [4.98, 2.34, 52.74], [3.85, 0.3, 53.51], [2.34, 0.31, 51.32], [0.68, 2.35, 51.13], [5.35, 2.35, 49.1], [3.93, 0.31, 49.17], [2.31, 0.31, 47.09], [0.66, 2.35, 47.09], [5.37, 2.37, 45.05], [3.96, 0.33, 45.05], [2.31, 0.31, 43.0], [0.66, 2.35, 43.0], [5.37, 2.37, 40.96], [3.96, 0.33, 40.96], [2.31, 0.31, 38.91], [0.66, 2.35, 38.91], [5.37, 2.37, 36.87], [3.96, 0.33, 36.87], [2.32, 0.29, 34.81], [0.68, 2.36, 34.87], [5.35, 2.39, 32.9], [4.0, 0.33, 32.75], [2.14, 0.39, 30.94], [0.52, 2.39, 30.85], [4.98, 6.42, 52.74], [3.85, 4.38, 53.51], [2.34, 4.39, 51.32], [0.68, 6.43, 51.13], [5.35, 6.43, 49.1], [3.93, 4.39, 49.17], [2.31, 4.39, 47.09], [0.66, 6.43, 47.09], [5.37, 6.45, 45.05], [3.96, 4.41, 45.05], [2.31, 4.39, 43.0], [0.66, 6.43, 43.0], [5.37, 6.45, 40.96], [3.96, 4.41, 40.96], [2.31, 4.39, 38.91], [0.66, 6.43, 38.91], [5.37, 6.45, 36.87], [3.96, 4.41, 36.87], [2.29, 4.42, 34.85], [0.67, 6.47, 34.84], [5.44, 6.42, 32.78], [3.97, 4.43, 32.8], [2.05, 4.46, 31.05], [0.44, 6.41, 30.6]], "relaxed_positions_A": [[3.05, 6.15, 6.97], [1.2, 4.6, 6.98], [4.94, 1.54, 6.98], [3.05, 3.06, 8.52], [6.12, 6.12, 8.61], [4.69, 4.71, 10.18], [1.42, 1.41, 10.19], [6.12, 3.06, 11.53], [3.06, 6.12, 11.53], [4.46, 1.65, 12.89], [1.65, 4.46, 12.89], [6.12, 6.12, 14.48], [3.06, 3.06, 14.48], [1.65, 1.65, 16.07], [4.46, 4.46, 16.07], [3.06, 6.12, 17.43], [6.12, 3.06, 17.43], [1.4, 4.71, 18.78], [4.71, 1.4, 18.78], [3.06, 3.06, 20.37], [6.12, 6.12, 20.37], [4.71, 4.71, 21.97], [1.4, 1.4, 21.97], [6.12, 3.06, 23.32], [3.06, 6.12, 23.32], [4.5, 1.65, 24.67], [1.61, 4.48, 24.72], [6.02, 12.1, 26.29], [3.05, 3.03, 26.24], [1.73, 1.48, 27.75], [4.22, 4.46, 28.03], [5.99, 2.88, 28.7], [3.05, 0.03, 6.97], [1.2, 10.72, 6.98], [4.94, 7.66, 6.98], [3.05, 9.17, 8.52], [6.12, 0.0, 8.61], [4.69, 10.83, 10.18], [1.42, 7.52, 10.19], [6.12, 9.18, 11.53], [3.06, 12.24, 11.53], [4.46, 7.77, 12.89], [1.65, 10.58, 12.89], [6.12, 12.24, 14.48], [3.06, 9.18, 14.48], [1.65, 7.77, 16.07], [4.46, 10.58, 16.07], [3.06, 12.24, 17.43], [6.12, 9.18, 17.43], [1.4, 10.83, 18.78], [4.71, 7.52, 18.78], [3.06, 9.18, 20.37], [6.12, 12.24, 20.37], [4.71, 10.83, 21.97], [1.4, 7.52, 21.97], [6.12, 9.18, 23.32], [3.06, 12.24, 23.32], [4.51, 7.74, 24.69], [1.63, 10.59, 24.62], [6.02, 6.05, 26.44], [3.05, 9.19, 26.18], [1.77, 7.74, 27.81], [4.21, 10.65, 27.89], [0.16, 9.5, 28.59], [4.99, 10.5, 52.76], [3.87, 8.46, 53.52], [2.35, 8.47, 51.33], [0.69, 10.51, 51.14], [5.36, 10.51, 49.12], [3.94, 8.47, 49.18], [2.32, 8.47, 47.1], [0.67, 10.51, 47.1], [5.38, 10.53, 45.06], [3.97, 8.49, 45.06], [2.32, 8.47, 43.01], [0.67, 10.51, 43.01], [5.38, 10.53, 40.97], [3.97, 8.49, 40.97], [2.32, 8.47, 38.93], [0.67, 10.51, 38.92], [5.38, 10.53, 36.88], [3.97, 8.49, 36.88], [2.37, 8.5, 34.79], [0.66, 10.51, 34.82], [5.44, 10.53, 32.72], [4.05, 8.46, 32.72], [2.06, 8.39, 31.04], [0.68, 10.54, 30.67], [4.99, 2.35, 52.76], [3.87, 0.3, 53.52], [2.35, 0.31, 51.33], [0.69, 2.35, 51.14], [5.36, 2.35, 49.12], [3.94, 0.31, 49.18], [2.32, 0.31, 47.1], [0.67, 2.35, 47.1], [5.38, 2.37, 45.06], [3.97, 0.33, 45.06], [2.32, 0.31, 43.01], [0.67, 2.35, 43.01], [5.38, 2.37, 40.97], [3.97, 0.33, 40.97], [2.32, 0.31, 38.93], [0.67, 2.35, 38.92], [5.38, 2.37, 36.88], [3.97, 0.33, 36.88], [2.33, 0.3, 34.81], [0.69, 2.35, 34.9], [5.37, 2.39, 32.91], [4.02, 0.33, 32.75], [2.17, 0.4, 30.9], [0.53, 2.4, 30.87], [4.99, 6.42, 52.76], [3.87, 4.38, 53.52], [2.35, 4.39, 51.33], [0.69, 6.43, 51.14], [5.36, 6.43, 49.12], [3.94, 4.39, 49.18], [2.32, 4.39, 47.1], [0.67, 6.43, 47.1], [5.38, 6.45, 45.06], [3.97, 4.41, 45.06], [2.32, 4.39, 43.01], [0.67, 6.43, 43.01], [5.38, 6.45, 40.97], [3.97, 4.41, 40.97], [2.32, 4.39, 38.93], [0.67, 6.43, 38.92], [5.38, 6.45, 36.88], [3.97, 4.41, 36.88], [2.31, 4.42, 34.85], [0.68, 6.47, 34.86], [5.45, 6.41, 32.8], [3.97, 4.43, 32.81], [2.09, 4.47, 31.01], [0.44, 6.41, 30.63]], "largest_force_eV_per_A": 0.026}, "notes_on_the_results": {"known_limit": "Our DFT code often warns that a k-mesh, which is shifted off Γ, lacks the crystal's symmetry. For 107 bulk crystals with that warning, the HSE06 gaps were within 0.1 eV of VASP's. Its effect on the slabs is untested. ", "warnings": ["Cu₂CdSiTe₄'s bare levels, and so the dipole, are those of its partly filled plane, and may be far from a real surface's. So may the line-up, where the crystals hardly bond.", "In r²SCAN's narrower gaps the two crystals' bands overlap, so charge that passes between them may make the offsets too small.", "Alone, the slab of Cu₂CdSiTe₄ has rearranged, moving an atom of Cu by 1.3 Å. Its bare levels are that slab's, and the work is measured against it."]}, "run_times": ["structure search with the learned potential PET-MAD and D3 (136 atoms): 245 s on 16 vCPUs (AMD EPYC).", "r²SCAN+rVV10 potentials and edges of a bulk crystal in our DFT code, 2 runs (4 to 8 atoms): 6 to 8 s each on 16 vCPUs (AMD EPYC).", "HSE06 band edges of a bulk crystal in our DFT code, 2 runs (4 to 8 atoms): 7 to 15 s each on 16 vCPUs (AMD EPYC).", "r²SCAN+rVV10 relaxation of a slab in our DFT code, 5 runs (64 to 136 atoms): 80 to 699 s each on 16 vCPUs (Intel Xeon).", "r²SCAN+rVV10 single point of a slab in our DFT code, 5 runs (64 to 136 atoms): 66 to 598 s each on 16 vCPUs (Intel Xeon)."]}